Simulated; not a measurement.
{"title": "Diffusion of C through β-Ta, as an interstitial", "series": ["C in elemental metals, between the sites", "Light impurities in β-Ta, between the sites"], "method": "Plane-wave PAW DFT in VASP 6.6.1, in a neutral periodic cell of the ideal crystal, of fixed size, with no spin–orbit coupling. The supercells have no spin, though PBEsol tested the guest's main structures for a moment. The learned potentials PET-OMat-S 1.0 and PET-MAD-S 1.6 proposed structures and shaped the optimiser's steps, and give none of the values. r²SCAN relaxed them with quicker settings: a coarse 2×2×2 k-mesh, a smearing of 0.2 eV, a cutoff of 400 eV, and softer PAW datasets, some with fewer semicore shells. Those also gave the guest's force constants, by central differences with the host held still. Its final energies are single points at 500 eV, with the recommended or harder datasets, on a 4×4×4 mesh in the coarse mesh's density (Harris's energy), extrapolated from a smearing of 0.1 eV to none. For those each structure was given any symmetry that it had within 0.1 Å, and stretched to those datasets' lattice, which was relaxed at 800 eV. r²SCAN+rVV10, PBEsol and RPBE gave single points at those structures on the coarse mesh, stretched to each one's own lattice (for r²SCAN+rVV10 only to first order, by the pressure), and take r²SCAN's correction for the mesh and its force constants. Each relaxed its own gases and elements.", "search": "Between them the potentials found 20 forms and tried 130 paths. r²SCAN's runs on those that could matter numbered 31 for single points, 1 for relaxations and 8 for searches for saddles. Each new saddle that converged was followed down to its ends. Twenty random cases were searched again, harder and from another seed but with the same potentials. They gave no path that was over 0.02 eV (1%) lower. The guest may push out a host atom that stays near, but the crystal has no other defect. In a real film, grain boundaries are often much faster than the lattice.", "definitions": "A migration barrier is the highest saddle of the lowest path found on which the guest can travel without end in those directions, over its lowest form. Directions are on the conventional cell's three axes. The diffusivity is a lone interstitial's, from harmonic transition-state theory for each hop found, summed over the crystal's network of them. It counts only the guest's own vibrations, and leaves out the host's, tunnelling, recrossing, expansion, melting and changes of phase. The theory fails where a barrier is under a few kT, and an error of 0.1 eV is 0.75 decades at 400 °C. The activation energy and D₀ are those of the tangent to ln D against 1/kT. The permeability is the interstitials' steady flux times a film's thickness, with 1 bar of each named gas on one side and no guest on the other. It assumes a dilute solution, surfaces in equilibrium with the gases, and that no compound of the guest forms, so under a reactive gas it's only a coefficient, to be scaled down to the guest's real activity. A relaxation volume is the defect's swelling of the crystal at a fixed shape: the rise in the cell's pressure times its volume, over the bulk modulus for an even scaling of the perfect crystal. A free crystal's can differ much where the crystal is anisotropic or its atoms shift under pressure, and a small one even in sign. The strain energy is roughly what the even swelling would release, and hasn't been taken off.", "known_errors": "The main method was set against measurements of B, C, N or O in metals, few of which are the metals of chips: 17 activation energies were off by 11% on average (0.16 eV, at worst 0.59, and 8 too high), and their changes between hosts by 43%, with the right sign in 26 of the 27 large ones; 14 diffusivities were off by 1.3 decades on average (at worst 2.8, and 2 too high). That missed our marks for the diffusivities. Any other quantity here is unchecked. In tests, a still finer mesh moved barriers by up to 0.04 eV (3%) in eight cases, harder datasets at 600 eV by up to 0.01 eV (1%) in six, and a self-consistent density by as much in five. The fine mesh's own correction can be 0.2 eV (about 10%), so the path that the coarse one chose may not be quite the lowest. The cell's size wasn't tested. Relaxation volumes come from the coarse mesh, and were up to 12% off for five interstitials, and probably about 20% for copper's vacancy, though one doubtful test gave 50%. A hop that seemed to lie well under the highest had only one single point, which can miss its top.", "host": {"name": "β-Ta", "structure": "σ type (the β phase)", "space_group": "P4_2/mnm (136)", "r²SCAN lattice constants, Å": [10.221, 10.221, 5.308], "r²SCAN bulk modulus, under a uniform stretch with no relaxation, GPa": 206, "supercell": "120 sites, about 14 Å or more from their images"}, "traps": "In r²SCAN, a vacancy binds this guest by 0.34 eV. That vacancy isn't a plain one: with the guest a host atom leaves its site. Such traps lower the effective diffusivity, but not the steady permeation by interstitials.", "values": {"migration barrier in all three dimensions, eV": {"static": {"r²SCAN": 1.07, "r²SCAN+rVV10": 1.08, "PBEsol": 1.06, "RPBE": 0.98}, "with zero-point energies": {"r²SCAN": 1.04, "r²SCAN+rVV10": 1.06, "PBEsol": 1.04, "RPBE": 0.96}}, "agreement": "r²SCAN, r²SCAN+rVV10, PBEsol and RPBE put the lowest static barrier from 0.98 to 1.08 eV, a spread of 9% of r²SCAN's value.", "diffusivity in the fastest direction": {"direction, in r²SCAN at 400 °C": "All lie within 0.2 decades.", "log₁₀ D, with D in m²/s": {"100 °C": {"r²SCAN": -19.9, "r²SCAN+rVV10": -20.1, "PBEsol": -19.7, "RPBE": -18.7}, "400 °C": {"r²SCAN": -13.6, "r²SCAN+rVV10": -13.7, "PBEsol": -13.5, "RPBE": -12.9}, "800 °C": {"r²SCAN": -10.7, "r²SCAN+rVV10": -10.8, "PBEsol": -10.7, "RPBE": -10.3}}, "activation energy at 400 °C, eV": {"r²SCAN": 1.04, "r²SCAN+rVV10": 1.05, "PBEsol": 1.03, "RPBE": 0.95}, "log₁₀ D₀ at 400 °C, with D₀ in m²/s": {"r²SCAN": -5.8, "r²SCAN+rVV10": -5.8, "PBEsol": -5.8, "RPBE": -5.8}}, "diffusivity in the slowest direction": {"direction, in r²SCAN at 400 °C": "All lie within 0.2 decades.", "log₁₀ D, with D in m²/s": {"100 °C": {"r²SCAN": -20.0, "r²SCAN+rVV10": -20.2, "PBEsol": -19.8, "RPBE": -18.8}, "400 °C": {"r²SCAN": -13.7, "r²SCAN+rVV10": -13.8, "PBEsol": -13.6, "RPBE": -13.0}, "800 °C": {"r²SCAN": -10.9, "r²SCAN+rVV10": -11.0, "PBEsol": -10.9, "RPBE": -10.5}}, "activation energy at 400 °C, eV": {"r²SCAN": 1.01, "r²SCAN+rVV10": 1.03, "PBEsol": 0.99, "RPBE": 0.92}, "log₁₀ D₀ at 400 °C, with D₀ in m²/s": {"r²SCAN": -6.1, "r²SCAN+rVV10": -6.1, "PBEsol": -6.2, "RPBE": -6.1}}, "log₁₀ of the permeability in the fastest direction, in atoms m⁻¹ s⁻¹": {"under CH₄ and H₂": {"100 °C": {"r²SCAN": 12.5, "r²SCAN+rVV10": 14.0, "PBEsol": 11.4, "RPBE": 10.2}, "400 °C": {"r²SCAN": 19.4, "r²SCAN+rVV10": 20.2, "PBEsol": 18.7, "RPBE": 18.0}, "800 °C": {"r²SCAN": 22.7, "r²SCAN+rVV10": 23.2, "PBEsol": 22.2, "RPBE": 21.8}}}}, "the lowest form, in r²SCAN": {"form": "The guest lies 1.66 Å from the nearest site, which is one of Ta.", "guest's nearest atoms' distances, Å": {"Ta": [2.03, 2.05, 2.42, 2.42, 2.42, 2.46, 2.46]}, "guest's Bader charge, e": -1.81, "guest's Bader volume, Å³": 11.1, "quanta of the guest's vibrations, meV": [45, 53, 104], "relaxation volume, Å³": 5.8, "strain energy of the fixed cell, eV": 0.01, "atoms around the guest (x y z from it, Å)": "Ta 1.29 -1.29 0.88; Ta -1.32 1.32 -0.83; Ta -0.47 -1.45 -1.88; Ta 1.45 0.47 -1.88; Ta -1.04 1.04 1.93; Ta -1.58 -1.74 0.74; Ta 1.74 1.58 0.74; Ta 2.20 -2.20 -1.90"}, "the highest saddle for travel in all three dimensions, in r²SCAN": {"on a hop in which": "the guest moves 1.68 Å", "form": "The guest lies 1.54 Å from the nearest site, which is one of Ta.", "guest's nearest atoms' distances, Å": {"Ta": [2.01, 2.18, 2.19, 2.24, 2.31]}, "guest's Bader charge, e": -1.77, "guest's Bader volume, Å³": 11.4, "quanta of the guest's vibrations across the path, meV": [58, 94], "relaxation volume, Å³": 7.5, "strain energy of the fixed cell, eV": 0.02, "atoms around the guest (x y z from it, Å)": "Ta -1.01 -0.27 -1.72; Ta 0.97 -1.17 1.57; Ta 0.24 1.52 1.56; Ta 1.77 0.48 -1.29; Ta -1.87 -0.53 1.24; Ta 1.11 -2.29 -1.22; Ta -0.25 2.53 -1.22; Ta 3.01 0.85 1.38; Ta -1.40 -3.20 0.04; Ta -2.84 2.03 0.00"}, "path": {"about": "These hops can be repeated without end, with any steps between forms that differ by under 0.35 Å, which are taken to have no barrier and aren't listed. Energies here are r²SCAN's with the quicker settings, which can be 0.1 eV or more off, over form A, which is the lowest. A form with no energy wasn't fully relaxed in DFT, and its shape may be a learned potential's.", "forms": {"A": {"energy, eV": 0.0, "form": "The guest lies 1.66 Å from the nearest site, which is one of Ta.", "guest's nearest atoms' distances, Å": {"Ta": [2.03, 2.05, 2.42, 2.42, 2.42, 2.46, 2.46]}}, "B": {"energy, eV": null, "form": "The guest lies 1.6 Å from the nearest site, which is one of Ta.", "guest's nearest atoms' distances, Å": {"Ta": [2.01, 2.03, 2.31, 2.39, 2.4, 2.54]}}, "C": {"energy, eV": null, "form": "The guest lies 1.65 Å from the nearest site, which is one of Ta.", "guest's nearest atoms' distances, Å": {"Ta": [2.03, 2.03, 2.26, 2.26, 2.45, 2.63]}}, "D": {"energy, eV": null, "form": "The guest lies 1.61 Å from the nearest site, which is one of Ta.", "guest's nearest atoms' distances, Å": {"Ta": [2.01, 2.02, 2.3, 2.36, 2.46, 2.58]}}, "E": {"energy, eV": null, "form": "The guest lies 1.6 Å from the nearest site, which is one of Ta.", "guest's nearest atoms' distances, Å": {"Ta": [2.02, 2.04, 2.36, 2.41, 2.47, 2.51, 2.59]}}}, "hops": [{"from": "A", "to": "A", "in which": "the guest moves 1.39 Å", "top, eV": 0.83}, {"from": "A", "to": "B", "in which": "the guest moves 1.35 Å", "top, eV": 0.88}, {"from": "B", "to": "C", "in which": "the guest moves 1.45 Å", "top, eV": 0.83}, {"from": "C", "to": "D", "in which": "the guest moves 1.36 Å", "top, eV": 0.85}, {"from": "D", "to": "E", "in which": "the guest moves 1.46 Å", "top, eV": 1.06}, {"from": "E", "to": "E", "in which": "the guest moves 1.45 Å", "top, eV": 0.96}, {"from": "E", "to": "D", "in which": "the guest moves 1.46 Å", "top, eV": 1.06}, {"from": "D", "to": "C", "in which": "the guest moves 1.36 Å", "top, eV": 0.85}, {"from": "C", "to": "B", "in which": "the guest moves 1.45 Å", "top, eV": 0.83}, {"from": "B", "to": "A", "in which": "the guest moves 1.35 Å", "top, eV": 0.88}]}, "run_times": ["a perfect crystal, relaxed in r²SCAN in VASP, 4 runs (1 to 30 atoms): 60 to 4,807 s each on 32 vCPUs (AMD EPYC).", "a perfect crystal, relaxed in PBEsol in VASP, 3 runs (1 to 30 atoms): 49 to 2,966 s each on 32 vCPUs (AMD EPYC, Intel Xeon).", "a perfect crystal, relaxed in RPBE in VASP, 3 runs (1 to 30 atoms): 35 to 4,966 s each on 32 vCPUs (AMD EPYC, Intel Xeon).", "a perfect crystal, relaxed in r²SCAN+rVV10 in VASP, 3 runs (1 to 30 atoms): 68 to 3,848 s each on 32 vCPUs (AMD EPYC).", "a reference gas, relaxed in r²SCAN in VASP, with its vibrations, 2 runs (2 to 5 atoms): 197 to 443 s each on 16 vCPUs (AMD EPYC).", "a reference gas, relaxed in PBEsol in VASP, with its vibrations, 2 runs (2 to 5 atoms): 195 to 223 s each on 16 vCPUs (AMD EPYC).", "a reference gas, relaxed in RPBE in VASP, with its vibrations, 2 runs (2 to 5 atoms): 90 to 269 s each on 16 vCPUs (AMD EPYC, Intel Xeon).", "a reference gas, relaxed in r²SCAN+rVV10 in VASP, with its vibrations, 2 runs (2 to 5 atoms): 550 to 2,214 s each on 16 vCPUs (AMD EPYC).", "single points in r²SCAN and r²SCAN+rVV10 in VASP, with Bader charges by critic2, and r²SCAN's levels on the fine mesh, 8 runs (120 to 121 atoms): 6,558 to 23,438 s each on 32 vCPUs (AMD EPYC, Intel Xeon).", "a PBEsol single point in VASP, on the coarse mesh, 8 runs (120 to 121 atoms): 1,358 to 2,854 s each on 16 vCPUs (AMD EPYC, Intel Xeon).", "a RPBE single point in VASP, on the coarse mesh, 8 runs (120 to 121 atoms): 1,257 to 1,959 s each on 16 vCPUs (AMD EPYC).", "a search for forms and paths with the learned potential PET-OMat-S 1.0, which only proposes structures (121 atoms): 679 s on 8 vCPUs (Intel Xeon).", "a search for forms and paths with the learned potential PET-MAD-S 1.6, which only proposes structures (121 atoms): 1,057 s on 8 vCPUs (Intel Xeon).", "the choice of the next runs, with any further paths from the learned potential PET-OMat-S 1.0, 5 runs: 2 to 4 s each on 4 vCPUs (AMD EPYC).", "a r²SCAN single point in VASP, to screen a proposed structure, 31 runs (121 atoms): 1,101 to 4,036 s each on 16 vCPUs (AMD EPYC, Intel Xeon).", "a r²SCAN relaxation in VASP, with the guest's force constants (121 atoms): 5,491 s on 32 vCPUs (Intel Xeon).", "a r²SCAN search for a saddle in VASP, with the guest's force constants and a descent to its ends, 8 runs (121 atoms): 4,646 to 24,891 s each on 32 vCPUs (AMD EPYC, Intel Xeon).", "PBEsol single points in VASP, with and without spin, 2 runs (121 atoms): 4,105 to 5,378 s each on 16 vCPUs (AMD EPYC, Intel Xeon)."]}